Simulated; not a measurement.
{"formula": "Ag2ZnGeSe4", "space_group": "I-4", "property": "surface energy and band edges", "of": {"face": "(0 0 1)", "terminations": ["Ag (out of AgZn), with 2 Se at 1.39 Å beneath it as cut", "Zn (out of AgZn), with 2 Se at 1.39 Å beneath it as cut"]}, "method": {"name": "r²SCAN on a slab", "program": "dft"}, "notes": ["The cut shares one plane's atoms unevenly between the two sides, and a face that ends in a whole plane can have very different values.", "The cut breaks 5.5 Ag–Se (2.63 Å) and 5.5 Zn–Se (2.45 Å) bonds per nm², for the two new faces together.", "The slab's two sides differ, so its energy and stress are their means, and any pair of numbers is in the order of the terminations.", "The slab is bare and stoichiometric. A learned potential (PET-OMat) chose its cut.", "The remaining notes are on the crystal's structure and ground state.", "r²SCAN puts Cu's and Ag's filled d levels too high, so such a compound's gap is typically 0.6 to 1.1 eV too narrow, and can close."], "caution": "Some of these results are doubtful; see the notes after them.", "structure": {"cell": {"a": 6.005, "c": 11.012}, "sites": [["Ag", "2a", 0, 0, 0], ["Ag", "2c", 0, 0.5, 0.25], ["Zn", "2b", 0, 0, 0.5], ["Ge", "2d", 0, 0.5, 0.75], ["Se", "8g", 0.2171, 0.2576, 0.6261]], "relaxed_in": "r²SCAN", "starting_structure": "a guess, made by putting other elements into another crystal's structure, and relaxing or resizing it with learned potentials", "slab": {"atoms": 32, "thickness_A": 22.0, "surface_cell": {"a": 6.01, "b": 6.01, "gamma": 90.0}}}, "values": {"mean_surface_energy_J_per_m2": null, "ionisation_energy_eV": null, "electron_affinity_eV": null}, "ground_state": {"method": "r²SCAN", "program": "dft", "energy_above_hull_meV_per_atom": 0, "magnetic_order": "none"}, "notes_on_the_results": {"notes": ["As cut, the slab seems to have an electric field inside, from a polar cut or from charge that passes between its sides, and it wasn't relaxed. Another termination of this face needn't have one. Such a field tilts a slab's levels, and makes its energy depend on its thickness. So its figures are unreliable, and none is given as a value."], "on_the_method": {"known_error": "None applies, since it gives no value."}}, "run_times": {"this_property": ["The learned potential PET-OMat, first guess at the structure, which DFT may not use (8 atoms): 11 s on 4 vCPUs (Intel Xeon).", "The learned potential PET-OMat, screening and relaxations of candidate slabs, 5 runs (at most 128 atoms): from 45 s (1 face) to 4.0 min (14 faces) on 16 vCPUs (Intel Xeon), summing to 7.4 min.", "r²SCAN single point, 28 runs: from 26 s (16 atoms, 99 k-points) to 8.6 min (96 atoms, 25 k-points, cell with vacuum) on 16 vCPUs (AMD EPYC), summing to 58 min.", "r²SCAN single point, 6 runs: from 26 s (8 atoms, 200 k-points) to 36 s (8 atoms, 175 k-points) on 4 vCPUs (AMD EPYC), summing to 3.2 min.", "r²SCAN relaxation in a fixed cell, 3 runs (cell with vacuum): from 77 s (32 atoms, 12 k-points, 7 steps) to 3.1 min (48 atoms, 12 k-points, 10 steps) on 16 vCPUs (AMD EPYC), summing to 5.9 min.", "r²SCAN single point with band energies (48 atoms, 20 k-points, bands at 20 k-points, cell with vacuum): 2.5 min on 16 vCPUs (AMD EPYC).", "r²SCAN single point with band energies, 2 runs (8 atoms, bands at 1 k-point): 9 s (75 k-points) and 10 s (5×5×5 k-mesh) on 4 vCPUs (AMD EPYC).", "HSE06 single point with band energies (8 atoms, 75 k-points, bands at 2 k-points): 37 s on 16 vCPUs (AMD EPYC).", "Together these used 20 vCPU-hours.", "These runs were for 9 cuts of its faces together."]}}